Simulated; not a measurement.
{"title": "Be dissolved in ordered Ti₂CN", "series": ["Be in conducting nitrides, between the sites", "Be in conducting nitrides, on a metal's site", "Be in conducting nitrides, on a non-metal's site", "Guests in ordered Ti₂CN, between the sites", "Guests in ordered Ti₂CN, on the C site", "Guests in ordered Ti₂CN, on the N site", "Guests in ordered Ti₂CN, on the Ti site"], "method": "Plane-wave PAW DFT in our DFT code, in a neutral periodic cell of the ideal crystal, of fixed size, at 0 K, with no zero-point energy or spin–orbit coupling. The learned potential PET-OMat-S 1.0 proposed starting structures, and gives none of the values. r²SCAN relaxed them with quicker settings: a 2×2×2 k-mesh, a smearing of 0.2 eV, coarser grids, larger cores for a host's late metals, and plane waves that fade out around 390 eV. r²SCAN's energies are single points at those structures, on a 6×6×6 mesh (interpolated from a coarser one) with that cutoff at 510 eV and a search for lower electronic and magnetic states, and are extrapolated from a smearing of 0.1 eV to none. PBEsol, RPBE and optB86b-vdW gave single points on the coarse mesh, with spin only where r²SCAN has moments and with those structures stretched to each one's own lattice, and take r²SCAN's correction for the mesh.", "definitions": "A solution energy is that of putting one guest atom in the crystal, and is positive where that costs energy. The guest comes from hexagonal close-packed Be. A removed host atom joins its own pure element (hexagonal close-packed Ti; diamond; N₂ gas), so energies for different sites aren't for one equilibrium. A relaxation volume is by how much the defect would swell the crystal at a fixed shape (which the bulk modulus also assumes), from the cell's pressure. The strain energy is roughly what that swelling would take off the solution energy, and hasn't been taken off.", "known_errors": "These solution energies haven't been checked against measurements. In tests, a final mesh 1.6 times as dense moved 9 solution energies by 0.03 eV on average (0.9% of their size, and 0.06 eV at most). Cells of twice the size moved 15 solution energies by 0.05 eV on average (1.4% of their size, and 0.19 eV at most). VASP in our DFT code's place moved 9 solution energies by 0.01 eV on average (0.3% of their size, and 0.03 eV at most).", "host": {"name": "ordered Ti₂CN", "structure": "rock salt with C and N in the γ-LiFeO₂ order, as a model of the random alloy", "space_group": "I4_1/amd (141)", "r²SCAN lattice constants, Å": [4.272, 4.272, 8.582], "r²SCAN bulk modulus, GPa": 280, "supercell": "128 sites, at least 12.08 Å from their images", "formation energy, eV per atom": {"r²SCAN": -1.54, "PBEsol": -1.47, "RPBE": -1.24, "optB86b-vdW": -1.49}, "r²SCAN mean Bader charges, e": {"Ti": 1.83, "C": -1.9, "N": -1.76}}, "sites": {"on the Ti site": {"solution energy, eV": {"against pure Ti": {"r²SCAN": 3.71, "PBEsol": 3.79, "RPBE": 3.43, "optB86b-vdW": 3.66}}, "agreement": "r²SCAN, PBEsol, RPBE and optB86b-vdW put it from 3.43 to 3.79 eV, a spread of 10% of r²SCAN's value.", "in r²SCAN": {"guest's nearest atoms' distances, Å": {"N": [1.76], "C": [1.86, 2.1, 2.17]}, "guest's Bader charge, e": 1.72, "guest's Bader volume, Å³": 1.9, "guest's moment, μB": 0.0, "relaxation volume, Å³": -2.3, "those distances in the perfect crystal, Å": {"C": [2.12, 2.14, 2.14], "N": [2.14, 2.14, 2.17]}, "guest's distance from the site, Å": 0.47, "largest move of a host atom, Å": 0.09, "strain energy of the fixed cell, eV": 0.0, "atoms around the guest (x y z from it, Å)": "N -1.74 0.03 -0.29; C 0.35 0.03 1.83; C 0.36 -2.04 -0.31; C 0.36 2.11 -0.31; N 0.37 0.03 -2.53; Ti -1.78 0.03 1.87; N 2.60 0.03 -0.32; Ti -1.75 -2.10 -0.33; Ti 0.37 -2.08 1.78; Ti -1.75 2.15 -0.33; Ti 0.37 2.14 1.77; Ti -1.73 0.03 -2.48; Ti 2.50 0.03 1.82; Ti 0.37 -2.06 -2.42; Ti 0.37 2.12 -2.42; Ti 2.50 -2.05 -0.33; Ti 2.50 2.11 -0.33; N -1.77 -2.11 1.84; N -1.77 2.17 1.84; Ti 2.47 0.03 -2.45"}}, "on the C site": {"solution energy, eV": {"against pure C": {"r²SCAN": 3.44, "PBEsol": 3.02, "RPBE": 3.0, "optB86b-vdW": 3.1}}, "agreement": "r²SCAN, PBEsol, RPBE and optB86b-vdW put it from 3.00 to 3.44 eV, a spread of 13% of r²SCAN's value.", "in r²SCAN": {"guest's nearest atoms' distances, Å": {"Ti": [2.22, 2.22, 2.22, 2.22, 2.24, 2.24]}, "guest's Bader charge, e": -0.57, "guest's Bader volume, Å³": 10.1, "guest's moment, μB": 0.0, "relaxation volume, Å³": 4.1, "those distances in the perfect crystal, Å": {"Ti": [2.12, 2.12, 2.14, 2.14, 2.14, 2.14]}, "guest's distance from the site, Å": 0.0, "largest move of a host atom, Å": 0.12, "strain energy of the fixed cell, eV": 0.01, "atoms around the guest (x y z from it, Å)": "Ti 0.00 -2.22 0.00; Ti 0.00 2.22 0.00; Ti -2.22 0.00 -0.01; Ti 2.22 0.00 -0.01; Ti 0.00 0.00 2.24; Ti 0.00 0.00 -2.24; C 0.00 -2.14 2.15; C 0.00 2.14 2.15; C 2.14 0.00 -2.15; C -2.14 0.00 -2.15; N 2.15 -2.15 0.00; N -2.15 -2.15 0.00; N 2.15 2.15 0.00; N -2.15 2.15 0.00; N 0.00 -2.15 -2.16; N 0.00 2.15 -2.16; N -2.15 0.00 2.16; N 2.15 0.00 2.16"}}, "on the N site": {"solution energy, eV": {"against pure N": {"r²SCAN": 5.34, "PBEsol": 5.12, "RPBE": 4.33, "optB86b-vdW": 5.13}}, "agreement": "r²SCAN, PBEsol, RPBE and optB86b-vdW put it from 4.33 to 5.34 eV, a spread of 19% of r²SCAN's value.", "in r²SCAN": {"guest's nearest atoms' distances, Å": {"Ti": [2.23, 2.24, 2.25, 2.25, 2.25, 2.25]}, "guest's Bader charge, e": -0.63, "guest's Bader volume, Å³": 10.5, "guest's moment, μB": 0.0, "relaxation volume, Å³": 6.0, "those distances in the perfect crystal, Å": {"Ti": [2.14, 2.14, 2.14, 2.14, 2.17, 2.17]}, "guest's distance from the site, Å": 0.0, "largest move of a host atom, Å": 0.12, "strain energy of the fixed cell, eV": 0.02, "atoms around the guest (x y z from it, Å)": "Ti 0.00 0.00 -2.23; Ti 0.00 0.00 2.24; Ti 0.00 2.25 0.00; Ti 0.00 -2.25 0.00; Ti 2.25 0.00 0.00; Ti -2.25 0.00 0.00; C 2.15 2.15 0.00; C -2.15 2.15 0.00; C 2.15 -2.15 0.00; C -2.15 -2.15 0.00; C 0.00 2.15 -2.16; C 0.00 -2.15 -2.16; C 2.15 0.00 2.16; C -2.15 0.00 2.16; N 2.16 0.00 -2.17; N 0.00 2.15 2.17; N -2.16 0.00 -2.17; N 0.00 -2.16 2.17"}}, "added, as an interstitial": {"solution energy, eV": {"r²SCAN": 3.47, "PBEsol": 3.24, "RPBE": 3.15, "optB86b-vdW": 3.22}, "agreement": "r²SCAN, PBEsol, RPBE and optB86b-vdW put it from 3.15 to 3.47 eV, a spread of 9% of r²SCAN's value.", "in r²SCAN": {"form": "The guest lies off the sites, 1.8 Å from the nearest.", "guest's nearest atoms' distances, Å": {"N": [1.7, 1.7], "C": [1.83, 1.83], "Ti": [2.1, 2.1, 2.15, 2.15]}, "guest's Bader charge, e": 1.61, "guest's Bader volume, Å³": 1.4, "guest's moment, μB": 0.0, "relaxation volume, Å³": 8.8, "atoms around the guest (x y z from it, Å)": "N 1.00 -0.94 1.01; N -1.00 -0.94 -1.01; C -1.03 1.10 1.03; C 1.03 1.10 -1.03; Ti 1.26 -1.12 -1.25; Ti -1.26 -1.12 1.25; Ti -1.18 1.35 -1.18; Ti 1.19 1.35 1.18; Ti 1.06 -3.13 1.04; Ti -1.06 -3.13 -1.04", "strain energy of the fixed cell, eV": 0.05}}}, "run_times": ["r²SCAN relaxation of the perfect supercell, in our DFT code (128 atoms): 63 s on 16 vCPUs (AMD EPYC).", "r²SCAN single points at the full cutoff, on the fine mesh with a search for lower electronic states, and on the coarse mesh, in our DFT code (128 atoms): 909 s on 16 vCPUs (AMD EPYC).", "single points in PBEsol, RPBE, optB86b-vdW, in our DFT code (128 atoms): 143 s on 8 vCPUs (AMD EPYC).", "relaxations of a reference crystal or molecule in each functional, in our DFT code, 10 runs (2 to 8 atoms): 5 to 119 s each on 8 vCPUs (AMD EPYC).", "a search for single sites' forms with the learned potential PET-OMat-S 1.0, which only proposes structures, 3 runs (128 atoms): 61 to 117 s each on 4 vCPUs (AMD EPYC).", "r²SCAN relaxations of one site, in our DFT code, 3 runs (128 atoms): 115 to 125 s each on 8 vCPUs (AMD EPYC 9755).", "r²SCAN single points at the full cutoff, on the fine mesh with a search for lower electronic states, and on the coarse mesh, in our DFT code, 6 runs (128 to 129 atoms): 39 to 55 s each on one H100.", "single points in PBEsol, RPBE, optB86b-vdW, in our DFT code, 4 runs (128 to 129 atoms): 14 to 22 s each on one H100.", "a search for forms and paths with the learned potential PET-OMat-S 1.0, which only proposes structures (129 atoms): 317 s on 8 vCPUs (Intel Xeon).", "a stretch of the search for the lowest path, which is many r²SCAN relaxations and elastic bands, in our DFT code (129 atoms): 105 s on one H100."]}